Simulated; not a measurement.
{"formula": "CaPd3Sn2", "space_group": "Pnma", "property": "orbital make-up of the electronic states", "method": {"name": "r²SCAN, with Löwdin's projections of the states", "program": "our DFT code", "known_error": "In our tests on 61 crystals, our DFT code and VASP agreed within 0.05 eV on a centre and 1 point on a share nine times in ten, but another choice of orbitals often changes a share by 10 to 60% of itself, and typically moves a centre by 0.1 eV, or by 0.3 for an early metal's d and 0.7 for a metal's p."}, "notes": ["Our DFT code projects the states on free atoms' orbitals, made orthogonal by Löwdin's method, and our own script averages over energy, so counts and shares are approximate.", "A shell's centre is the mean energy of the middle 80% of its filled states, over all its element's atoms, and its marks are the means around their 10% and 90% points. Its count includes its share of the bonds, so a formally empty shell has one too.", "Energies are from the Fermi level, and states are counted down to −12 eV, or −17 for Sn 5s and Sn 5p. A shell may have gaps between its marks, so its centre is a mean and needn't be a level. Weight in a distant band can pull a mark far out, and the centre too.", "Densities of states are of both spins, and are converged to about 5%, except beside narrow peaks and in dips. Those at the Fermi level are averaged over about 0.1 eV, so beside a steep edge they take in its tail.", "The rest of the states lies in shells that aren't named, such as most elements' outer s, or in no orbital, as between the atoms. Most metals' empty p shells aren't projected on, so their neighbours' counts and shares take in part of that weight.", "The empty d shell of Ca is projected on for the shares, and not for the counts.", "The d shell of Ca is wide enough to take in part of the neighbours' states, so its weight at the Fermi level can be too high.", "These states are calculated without spin–orbit coupling, which would split Sn 5p."], "caution": "The crystal's structure or ground state is in some doubt; see the notes after the results.", "structure": {"cell": {"a": 9.815, "b": 4.718, "c": 10.135}, "sites": [["Ca", "4c", 0.2354, 0.25, 0.068], ["Pd", "4c", 0.1045, 0.25, 0.3632], ["Pd", "4c", 0.2495, 0.25, 0.7723], ["Pd", "4c", 0.483, 0.25, 0.5979], ["Sn", "4c", 0.0188, 0.25, 0.6265], ["Sn", "4c", 0.3843, 0.25, 0.3528]], "relaxed_in": "r²SCAN", "starting_structure": "a guess, made by putting other elements into another crystal's structure, and relaxing or resizing it with learned potentials"}, "values": {"filled_shells": {"Pd 4d": {"electrons_per_atom": 9.4, "centre_eV": -3.14, "lower_mark_eV": -4.6, "upper_mark_eV": -1.7}, "Sn 5s": {"electrons_per_atom": 1.5, "centre_eV": -7.75, "lower_mark_eV": -9.5, "upper_mark_eV": -2.0}, "Sn 5p": {"electrons_per_atom": 2.8, "centre_eV": -3.25, "lower_mark_eV": -5.8, "upper_mark_eV": -0.5}}, "states_at_the_fermi_level_per_eV_per_atom": 0.41, "mean_states_per_eV_per_atom_in_ranges_from_the_fermi_level": {"−1.5 to 0 eV": 0.48, "−0.3 to 0 eV": 0.4, "0 to 0.3 eV": 0.4, "0 to 1.5 eV": 0.35}, "shares_at_the_fermi_level_percent": {"Sn 5p": 38, "Pd 4d": 29, "Ca 3d": 12, "Sn 5s": 8, "the rest": 12}, "states_at_the_fermi_level_per_eV_per_atom_of_its_element": {"Ca 3d": 0.3, "Pd 4d": 0.24, "Sn 5s": 0.095, "Sn 5p": 0.47}}, "ground_state": {"method": "r²SCAN", "program": "our DFT code", "energy_above_hull_meV_per_atom": 0, "magnetic_order": "none"}, "notes_on_the_results": {"notes": ["Within 1.5 eV of the Fermi level the density of states, per eV and atom and averaged over about 0.1 eV, is highest (0.66) at the lower end of that range. Within 1.5 eV of the Fermi level it is lowest (0.24) at +0.55 eV.", "The remaining notes are on the crystal's structure and ground state.", "Learned potentials relaxed some other structures of this formula and put them higher, and DFT didn't calculate them, so one may still be lower."]}, "run_times": {"this_property": ["Our DFT code, r²SCAN single point with density of states, 2 runs (24 atoms, 128 k-points, 686-point k-mesh for the density of states): 2.7 to 3.3 min each on 16 vCPUs (Intel Xeon).", "Of these, the runs added for the analysis of the shells (methods run: r²SCAN) used 43 vCPU-minutes.", "Of these, the runs added for the analysis of the Fermi level (methods run: r²SCAN) used 53 vCPU-minutes.", "A calculation may also rest on runs that weren't added for it."]}}